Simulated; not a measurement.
{"material": "amorphous Si₈₀Sc₂₀ oxynitride with 22% N", "family": "silicate, aluminate and oxynitride glasses", "design": {"Al": 0, "Mg": 0, "Sr": 0, "La": 0, "Y": 0, "Sc": 20, "Ta": 0, "Ti": 0, "nitrogen": 22}, "nominal_atomic_percent": {"Si": 29.5, "Sc": 7.38, "O": 49.24, "N": 13.89}, "method": "One small cell of this glass, which a learned potential quenched from the melt. r²SCAN in the DFT code relaxed the atoms without spin, in a cell whose volume the potential had set, and HSE06 was run on the result. A gap lies between a cell's highest filled and lowest empty levels at Γ, so tail and defect states count. The formation energy is from the elements' crystals and O₂ and N₂ molecules, with no correction. The quench is many orders of magnitude faster than any real melt's, and the glass has no hydrogen or pores, so a deposited film may be denser or lighter. This composition may crystallise, unmix or lose nitrogen when it is really melted.", "check_against_measurements": "None of these values has been checked against measurements.", "atoms_in_the_cell": {"N": 10, "O": 38, "Sc": 6, "Si": 22}, "shows_crystalline_order": false, "formation_energy_ev_per_atom": -2.608, "r2scan_gap_ev": 3.7, "hse06_gap_ev": 4.833, "relaxation": {"converged": true, "steps": 9, "energy_change_ev": -0.107, "largest_force_left_ev_per_angstrom": 0.025}, "structure_from_the_learned_potential": {"cubic_cell_side_angstrom": 10.043, "positions_angstrom": {"N": [[8.419, 3.12, 2.63], [5.106, 3.502, 9.347], [7.764, 3.5, 6.244], [8.026, 3.267, 8.877], [6.729, 8.609, 8.78], [6.359, 4.489, 1.14], [1.382, 5.927, 2.875], [8.413, 0.718, 7.244], [0.014, 4.828, 7.537], [2.494, 3.695, 6.894]], "O": [[4.341, 8.587, 7.162], [0.841, 2.679, 8.845], [8.222, 0.368, 2.745], [1.491, 6.892, 0.511], [6.013, 1.786, 7.551], [3.302, 1.654, 8.236], [3.529, 7.523, 2.112], [6.702, 1.927, 4.39], [8.465, 6.116, 5.567], [6.888, 8.824, 5.934], [1.148, 3.232, 2.722], [9.375, 7.951, 3.492], [5.559, 8.059, 3.838], [9.796, 9.001, 0.884], [8.099, 5.941, 2.636], [1.781, 8.851, 8.101], [2.829, 3.871, 4.276], [7.641, 0.44, 0.306], [6.849, 5.752, 8.724], [9.862, 4.201, 0.53], [5.056, 3.712, 5.831], [9.339, 1.453, 4.749], [3.636, 1.661, 5.134], [8.808, 6.827, 9.992], [4.231, 2.738, 1.891], [8.736, 7.885, 7.743], [5.131, 0.69, 9.707], [9.998, 9.122, 5.79], [6.466, 4.484, 3.9], [10.01, 4.104, 4.801], [3.978, 9.944, 3.149], [3.534, 5.128, 1.093], [9.972, 1.536, 1.15], [2.475, 6.476, 7.559], [1.505, 5.769, 5.402], [2.636, 8.362, 5.479], [5.716, 8.81, 1.295], [1.061, 1.354, 6.661]], "Sc": [[0.455, 8.024, 9.24], [7.626, 7.44, 4.35], [9.716, 6.878, 1.824], [3.123, 1.837, 3.162], [4.706, 9.297, 5.367], [0.847, 7.682, 4.751]], "Si": [[9.757, 0.624, 6.099], [7.594, 2.257, 7.496], [7.676, 7.159, 8.894], [7.356, 4.509, 2.524], [9.894, 3.056, 1.74], [1.903, 2.278, 7.686], [9.698, 3.803, 8.954], [3.538, 3.223, 5.618], [4.84, 1.935, 8.71], [1.653, 5.197, 6.94], [1.325, 4.588, 3.96], [2.534, 6.313, 1.648], [7.646, 9.16, 7.337], [6.691, 4.273, 9.479], [4.679, 8.582, 2.54], [6.264, 9.647, 0.013], [2.807, 8.083, 7.125], [9.05, 4.677, 6.028], [8.939, 0.275, 1.267], [8.174, 1.721, 3.654], [4.69, 3.962, 0.955], [6.474, 3.412, 5.114]]}}, "structure_relaxed_by_dft": {"cubic_cell_side_angstrom": 10.043, "positions_angstrom": {"N": [[8.424, 3.142, 2.639], [5.105, 3.495, 9.354], [7.767, 3.474, 6.234], [8.023, 3.234, 8.884], [6.762, 8.625, 8.795], [6.364, 4.498, 1.143], [1.378, 5.971, 2.889], [8.428, 0.703, 7.232], [0.001, 4.797, 7.526], [2.484, 3.709, 6.87]], "O": [[4.361, 8.52, 7.206], [0.848, 2.657, 8.83], [8.22, 0.388, 2.746], [1.496, 6.922, 0.527], [6.02, 1.77, 7.56], [3.312, 1.649, 8.198], [3.55, 7.519, 2.096], [6.69, 1.946, 4.368], [8.46, 6.091, 5.562], [6.888, 8.811, 5.935], [1.156, 3.26, 2.703], [9.356, 7.948, 3.509], [5.551, 8.029, 3.826], [9.774, 9.039, 0.895], [8.088, 5.961, 2.646], [1.797, 8.884, 8.126], [2.851, 3.921, 4.237], [7.607, 0.491, 0.314], [6.869, 5.743, 8.728], [9.858, 4.192, 0.508], [5.055, 3.718, 5.833], [9.33, 1.457, 4.752], [3.601, 1.698, 5.12], [8.815, 6.839, 10.008], [4.255, 2.739, 1.902], [8.735, 7.856, 7.735], [5.096, 0.687, 9.714], [10.041, 9.128, 5.767], [6.464, 4.506, 3.904], [10.009, 4.104, 4.787], [3.952, 9.921, 3.151], [3.517, 5.119, 1.093], [9.96, 1.557, 1.15], [2.391, 6.491, 7.617], [1.499, 5.774, 5.407], [2.657, 8.324, 5.515], [5.731, 8.828, 1.311], [1.077, 1.356, 6.634]], "Sc": [[0.479, 8.045, 9.269], [7.634, 7.38, 4.328], [9.7, 6.909, 1.845], [3.155, 1.808, 3.147], [4.716, 9.171, 5.391], [0.865, 7.658, 4.751]], "Si": [[9.773, 0.619, 6.083], [7.6, 2.238, 7.493], [7.69, 7.152, 8.906], [7.356, 4.523, 2.53], [9.891, 3.073, 1.737], [1.911, 2.284, 7.661], [9.694, 3.776, 8.94], [3.527, 3.261, 5.582], [4.838, 1.932, 8.709], [1.638, 5.206, 6.939], [1.325, 4.602, 3.943], [2.536, 6.319, 1.65], [7.66, 9.136, 7.337], [6.695, 4.265, 9.482], [4.682, 8.584, 2.538], [6.255, 9.659, 0.015], [2.81, 8.078, 7.166], [9.047, 4.655, 6.021], [8.91, 0.308, 1.26], [8.167, 1.733, 3.656], [4.691, 3.975, 0.963], [6.467, 3.417, 5.105]]}}, "run_times": ["a learned potential's quench at 7 K/ps in LAMMPS, 4 melts to a run, 4 runs (399 to 401 atoms): 3,797 to 4,930 s each on 4 vCPUs (AMD EPYC).", "a learned potential's quench of 6 small cells in LAMMPS (84 atoms): 305 s on 4 vCPUs (AMD EPYC).", "r²SCAN relaxation, 6 runs (76 to 84 atoms): 24 to 64 s each on 16 vCPUs (AMD EPYC, Intel Xeon).", "r²SCAN single point, 6 runs (76 to 84 atoms): 6 to 14 s each on 16 vCPUs (AMD EPYC, Intel Xeon).", "HSE06 single point, 6 runs (76 to 84 atoms): 14 to 35 s each on 16 vCPUs (AMD EPYC, Intel Xeon)."]}